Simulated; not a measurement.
{"formula": "CuTa4Te4Se4", "space_group": "F-43m", "property": "Bader charges", "method": {"name": "r²SCAN, with Bader's analysis of the density", "program": "our DFT code", "known_error": "In our tests on over 100 crystals, our DFT code's and VASP's mean charges of an element differed by 0.01 e in the median, and by about 0.3 e at most, in perchlorates, where our DFT code's match a calculation with all the electrons."}, "notes": ["A Bader charge is not an oxidation state: in a salt it's usually smaller, and in an alloy it also counts how the atoms share the space.", "Our own script averages the atoms' charges, and gives any maximum of the density on a bond between two like atoms of a non-metal or metalloid to those atoms.", "Electrons between the atoms, as in an electride, count as an atom's unless the density has a maximum there.", "The values leave out spin–orbit coupling."], "structure": {"cell": {"a": 10.855}, "sites": [["Cu", "4a", 0, 0, 0], ["Ta", "16e", 0.4006, 0.4006, 0.4006], ["Te", "16e", 0.1336, 0.1336, 0.1336], ["Se", "16e", 0.6308, 0.6308, 0.6308]], "relaxed_in": "r²SCAN", "starting_structure": "a guess, made by putting other elements into another crystal's structure, and relaxing or resizing it with learned potentials"}, "values": {"mean_charges_e": {"Cu": 0.19, "Ta": 1.43, "Te": -0.61, "Se": -0.87}, "mean_basin_volumes_Å3": {"Cu": 16.5, "Ta": 15.0, "Te": 32.3, "Se": 28.5}}, "ground_state": {"method": "r²SCAN", "program": "our DFT code", "energy_above_hull_meV_per_atom": 15, "magnetic_order": "none"}, "notes_on_the_results": {"notes": ["The remaining notes are on the crystal's structure and ground state.", "Spin–orbit coupling takes the ground state's density of states at the Fermi level from 0.62 to 0.49 per eV per atom."]}, "run_times": {"this_property": ["Our DFT code, r²SCAN single point with Bader charges (13 atoms, 7×7×7 k-mesh): 45 s on 4 vCPUs (AMD EPYC)."]}}